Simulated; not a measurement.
{"series": "Paramagnetic pairs with Ge on a site of Ga in β-Ga₂O₃, at the charge +1", "what_changes": "its partner (a small v is a vacancy)", "about": "These values are gathered from the members' own records, and the series may have further members that aren't given here. A pair of members is compared in the methods that have both. The methods disagree on it if two put it in opposite orders, each by more than any stated margin, and it's otherwise too close to tell if one is within that margin. Signs are counted likewise. A percentage is null where the mean size is within the margin. Agreement between methods doesn't show that they're right.", "quantities": [{"quantity": "the principal hyperfine coupling of ⁶⁹Ga, for the shell and along the axis where it's largest in HSE06, in MHz", "methods_and_checks": ["These are calculated by DFT in VASP, in HSE06, a dielectric-dependent PBE0, r²SCAN and PBEsol, all at HSE06's static structure, with no spin–orbit coupling. Even in the hybrids, a small isotropic part can be off by tens of per cent or more for that reason, as each record's tests on radicals show. Each cell has one k-point. For the same spin density a coupling goes as 1/S. Against measured couplings, HSE06's median error in size was 7% for nuclei other than transition-metal guests' own, which passed our check, and 39% for those, which missed it: d³ and d⁵ ions were too small, and the d⁷ and d⁸ ions of Co, Ni and Cu too large."], "members": [{"member": "Be_Ga, S = 1/2", "note": "on site 1 of Ga's 2 kinds (4 O at a mean 1.84 Å in the crystal) and site 1 of Ga's 2 kinds (4 O at a mean 1.84 Å in the crystal)", "HSE06": -53.4, "DD-PBE0": -52.9, "r²SCAN": -55.4, "PBEsol": -58.0}, {"member": "Ca_Ga, S = 1/2", "note": "on site 1 of Ga's 2 kinds (4 O at a mean 1.84 Å in the crystal) and site 2 of Ga's 2 kinds (6 O at a mean 2.00 Å in the crystal)", "HSE06": -76.6, "DD-PBE0": -76.2, "r²SCAN": -77.7, "PBEsol": -59.2}, {"member": "Fe_Ga, S = 5/2", "note": "on site 1 of Ga's 2 kinds (4 O at a mean 1.84 Å in the crystal) and site 2 of Ga's 2 kinds (6 O at a mean 2.00 Å in the crystal)", "HSE06": 6.76, "DD-PBE0": 6.62, "r²SCAN": 8.23, "PBEsol": 11.2}, {"member": "Mg_Ga, S = 1/2", "note": "on site 1 of Ga's 2 kinds (4 O at a mean 1.84 Å in the crystal) and site 2 of Ga's 2 kinds (6 O at a mean 2.00 Å in the crystal)", "HSE06": -58.4, "DD-PBE0": -58.5, "r²SCAN": -61.3, "PBEsol": -49.1}, {"member": "N_O, S = 1/2", "note": "on site 1 of Ga's 2 kinds (4 O at a mean 1.84 Å in the crystal) and site 3 of O's 3 kinds (3 Ga at a mean 1.87 Å in the crystal)", "HSE06": -107.0, "DD-PBE0": -107.0, "r²SCAN": -111.0, "PBEsol": -94.8}, {"member": "Ti_Ga, S = 1/2", "note": "on site 1 of Ga's 2 kinds (4 O at a mean 1.84 Å in the crystal) and site 2 of Ga's 2 kinds (6 O at a mean 2.00 Å in the crystal); the PAW file's error in its metal's a is large. In PBEsol this coupling differs between the one k-point and a mesh by 38% of the larger.", "HSE06": 126.0, "DD-PBE0": 122.0, "r²SCAN": 195.0, "PBEsol": 306.0}, {"member": "Zn_Ga, S = 1/2", "note": "on site 1 of Ga's 2 kinds (4 O at a mean 1.84 Å in the crystal) and site 1 of Ga's 2 kinds (4 O at a mean 1.84 Å in the crystal)", "HSE06": -67.7, "DD-PBE0": -67.6, "r²SCAN": -68.5, "PBEsol": -55.8}], "agreement": {"margin": 1.0, "all methods": {"on_each_member's_sign": {"agree": 7, "disagree": 0}, "on_each_pair's_order": {"agree": 19, "disagree": 2}}, "DD-PBE0 against HSE06": {"on_each_member's_sign": {"agree": 7, "disagree": 0}, "on_each_pair's_order": {"agree": 21, "disagree": 0}, "mean_difference": -0.463, "mean_absolute_difference_as_percent_of_the_mean_size": 1.1, "mean_absolute_difference_in_changes_between_members_as_percent_of_their_mean_size": 1.7}, "r²SCAN against HSE06": {"on_each_member's_sign": {"agree": 7, "disagree": 0}, "on_each_pair's_order": {"agree": 21, "disagree": 0}, "mean_difference": 8.52, "mean_absolute_difference_as_percent_of_the_mean_size": 16.4, "mean_absolute_difference_in_changes_between_members_as_percent_of_their_mean_size": 26.0}, "PBEsol against HSE06": {"on_each_member's_sign": {"agree": 7, "disagree": 0}, "on_each_pair's_order": {"agree": 19, "disagree": 2}, "mean_difference": 32.9, "mean_absolute_difference_as_percent_of_the_mean_size": 48.4, "mean_absolute_difference_in_changes_between_members_as_percent_of_their_mean_size": 66.2}}}, {"quantity": "the principal hyperfine coupling of ¹⁷O, for the shell and along the axis where it's largest in HSE06, in MHz", "methods_and_checks": ["These are calculated by DFT in VASP, in HSE06, a dielectric-dependent PBE0, r²SCAN and PBEsol, all at HSE06's static structure, with no spin–orbit coupling. Even in the hybrids, a small isotropic part can be off by tens of per cent or more for that reason, as each record's tests on radicals show. Each cell has one k-point. For the same spin density a coupling goes as 1/S. Against measured couplings, HSE06's median error in size was 7% for nuclei other than transition-metal guests' own, which passed our check, and 39% for those, which missed it: d³ and d⁵ ions were too small, and the d⁷ and d⁸ ions of Co, Ni and Cu too large."], "members": [{"member": "Be_Ga, S = 1/2", "note": "on site 1 of Ga's 2 kinds (4 O at a mean 1.84 Å in the crystal) and site 1 of Ga's 2 kinds (4 O at a mean 1.84 Å in the crystal)", "HSE06": -320.0, "DD-PBE0": -323.0, "r²SCAN": -350.0, "PBEsol": -218.0}, {"member": "Ca_Ga, S = 1/2", "note": "on site 1 of Ga's 2 kinds (4 O at a mean 1.84 Å in the crystal) and site 2 of Ga's 2 kinds (6 O at a mean 2.00 Å in the crystal)", "HSE06": -307.0, "DD-PBE0": -312.0, "r²SCAN": -308.0, "PBEsol": -178.0}, {"member": "Fe_Ga, S = 5/2", "note": "on site 1 of Ga's 2 kinds (4 O at a mean 1.84 Å in the crystal) and site 2 of Ga's 2 kinds (6 O at a mean 2.00 Å in the crystal)", "HSE06": -19.6, "DD-PBE0": -19.6, "r²SCAN": -21.7, "PBEsol": -19.8}, {"member": "Mg_Ga, S = 1/2", "note": "on site 1 of Ga's 2 kinds (4 O at a mean 1.84 Å in the crystal) and site 2 of Ga's 2 kinds (6 O at a mean 2.00 Å in the crystal)", "HSE06": -259.0, "DD-PBE0": -263.0, "r²SCAN": -254.0, "PBEsol": -175.0}, {"member": "N_O, S = 1/2", "note": "on site 1 of Ga's 2 kinds (4 O at a mean 1.84 Å in the crystal) and site 3 of O's 3 kinds (3 Ga at a mean 1.87 Å in the crystal)", "HSE06": -44.3, "DD-PBE0": -43.9, "r²SCAN": -51.6, "PBEsol": -52.4}, {"member": "Ti_Ga, S = 1/2", "note": "on site 1 of Ga's 2 kinds (4 O at a mean 1.84 Å in the crystal) and site 2 of Ga's 2 kinds (6 O at a mean 2.00 Å in the crystal); the PAW file's error in its metal's a is large", "HSE06": 8.44, "DD-PBE0": 8.3, "r²SCAN": 5.55, "PBEsol": 4.36}, {"member": "Zn_Ga, S = 1/2", "note": "on site 1 of Ga's 2 kinds (4 O at a mean 1.84 Å in the crystal) and site 1 of Ga's 2 kinds (4 O at a mean 1.84 Å in the crystal)", "HSE06": -293.0, "DD-PBE0": -298.0, "r²SCAN": -290.0, "PBEsol": -194.0}], "agreement": {"margin": 1.0, "all methods": {"on_each_member's_sign": {"agree": 7, "disagree": 0}, "on_each_pair's_order": {"agree": 20, "disagree": 1}}, "DD-PBE0 against HSE06": {"on_each_member's_sign": {"agree": 7, "disagree": 0}, "on_each_pair's_order": {"agree": 21, "disagree": 0}, "mean_difference": -2.39, "mean_absolute_difference_as_percent_of_the_mean_size": 1.4, "mean_absolute_difference_in_changes_between_members_as_percent_of_their_mean_size": 1.7}, "r²SCAN against HSE06": {"on_each_member's_sign": {"agree": 7, "disagree": 0}, "on_each_pair's_order": {"agree": 21, "disagree": 0}, "mean_difference": -5.04, "mean_absolute_difference_as_percent_of_the_mean_size": 4.1, "mean_absolute_difference_in_changes_between_members_as_percent_of_their_mean_size": 7.0}, "PBEsol against HSE06": {"on_each_member's_sign": {"agree": 7, "disagree": 0}, "on_each_pair's_order": {"agree": 20, "disagree": 1}, "mean_difference": 57.4, "mean_absolute_difference_as_percent_of_the_mean_size": 34.1, "mean_absolute_difference_in_changes_between_members_as_percent_of_their_mean_size": 40.0}}}]}